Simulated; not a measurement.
{"series": "Adsorption of the compounds MCl4 on fluorinated monoclinic HfO₂(001), with 7.6 bridging F per nm²", "what_changes": "the central atom M", "about": "These values are gathered from the members' own records, and the series may have further members that aren't given here. A pair of members is compared in the methods that have both. The methods disagree on it if two put it in opposite orders, each by more than any stated margin, and it's otherwise too close to tell if one is within that margin. Signs are counted likewise. A percentage is null where the mean size is within the margin. Agreement between methods doesn't show that they're right.", "quantities": [{"quantity": "adsorption energy, in eV", "methods_and_checks": ["Plane-wave PAW DFT, with one adsorbate in a periodic slab's cell. A learned potential proposed the poses, r²SCAN+rVV10 relaxed the best, and the other functionals took its lowest structure, which they relaxed again on metals and left as it was elsewhere, so another form may be lower in them. Each value is for the lowest structure found in which the adsorbate stays whole, counted from the clean slab and the free adsorbate, and is negative for binding. A member that reacted in every start, or in effect in its lowest structure, is missing. Reactions weren't searched for and no barrier was calculated, so a member with no remark on a lower product may be only metastable too. Members can also differ in their cell, as each one's coverage shows, and unlike surfaces in their slab's thickness and in how fully they're ended."], "members": [{"member": "SiCl4", "note": "0.9 per nm²; Cl bonded to the surface's Hf at 3.00 Å; counted from a metastable form of the clean slab; the search also met a lower product of a reaction, at -1.68 eV in r²SCAN+rVV10; its class is unchecked against measurements", "r²SCAN+rVV10": -0.57, "rev-vdW-DF2": -0.43, "RPBE-D3": -0.4, "HSE06-D3": -0.69, "ωB97M-V": -0.61}, {"member": "TiCl4", "note": "0.9 per nm²; Ti bonded to the surface's O at 1.90 Å; counted from a metastable form of the clean slab; its class is unchecked against measurements", "r²SCAN+rVV10": -2.08, "rev-vdW-DF2": -1.66, "RPBE-D3": -1.38, "HSE06-D3": -2.26, "ωB97M-V": -2.2}, {"member": "ZrCl4", "note": "0.9 per nm²; Zr bonded to the surface's O at 2.08 Å; counted from a metastable form of the clean slab; its class is unchecked against measurements", "r²SCAN+rVV10": -2.52, "rev-vdW-DF2": -2.07, "RPBE-D3": -1.71, "HSE06-D3": -2.68, "ωB97M-V": -2.69}, {"member": "HfCl4", "note": "0.9 per nm²; Hf bonded to the surface's O at 2.06 Å; counted from a metastable form of the clean slab; its class is unchecked against measurements", "r²SCAN+rVV10": -2.53, "rev-vdW-DF2": -2.06, "RPBE-D3": -1.71, "HSE06-D3": -2.67, "ωB97M-V": -2.69}], "agreement": {"margin": 0.05, "all methods": {"on_each_member's_sign": {"agree": 4, "disagree": 0}, "on_each_pair's_order": {"agree": 5, "disagree": 0, "too_close_to_tell": 1}}, "rev-vdW-DF2 against r²SCAN+rVV10": {"on_each_member's_sign": {"agree": 4, "disagree": 0}, "on_each_pair's_order": {"agree": 5, "disagree": 0, "too_close_to_tell": 1}, "mean_difference": 0.37, "mean_absolute_difference_as_percent_of_the_mean_size": 19.2, "mean_absolute_difference_in_changes_between_members_as_percent_of_their_mean_size": 16.1}, "RPBE-D3 against r²SCAN+rVV10": {"on_each_member's_sign": {"agree": 4, "disagree": 0}, "on_each_pair's_order": {"agree": 5, "disagree": 0, "too_close_to_tell": 1}, "mean_difference": 0.625, "mean_absolute_difference_as_percent_of_the_mean_size": 32.5, "mean_absolute_difference_in_changes_between_members_as_percent_of_their_mean_size": 32.6}, "HSE06-D3 against r²SCAN+rVV10": {"on_each_member's_sign": {"agree": 4, "disagree": 0}, "on_each_pair's_order": {"agree": 5, "disagree": 0, "too_close_to_tell": 1}, "mean_difference": -0.15, "mean_absolute_difference_as_percent_of_the_mean_size": 7.8, "mean_absolute_difference_in_changes_between_members_as_percent_of_their_mean_size": 3.2}, "ωB97M-V against r²SCAN+rVV10": {"on_each_member's_sign": {"agree": 4, "disagree": 0}, "on_each_pair's_order": {"agree": 5, "disagree": 0, "too_close_to_tell": 1}, "mean_difference": -0.123, "mean_absolute_difference_as_percent_of_the_mean_size": 6.4, "mean_absolute_difference_in_changes_between_members_as_percent_of_their_mean_size": 6.8}}}]}